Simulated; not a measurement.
{"series": "Reactions of Al(CH3)2Cl in the gas: abstraction at C–H", "what_changes": "the other molecule", "about": "These values are gathered from the members' own records, and the series may have further members that aren't given here. A pair of members is compared in the methods that have both. The methods disagree on it if two put it in opposite orders, each by more than any stated margin, and it's otherwise too close to tell if one is within that margin. Signs are counted likewise. A percentage is null where the mean size is within the margin. Agreement between methods doesn't show that they're right.", "quantities": [{"quantity": "the reaction's enthalpy at 298 K, in kJ/mol", "methods_and_checks": ["Single points in def2-TZVPD in PySCF, on ωB97X-D3(BJ) structures (or in a few cases ωB97X-V's) that the learned potential OrbMol-v2 proposed, with harmonic thermal terms. Each is one reaction of free molecules in the gas, which was listed by rule, and the pair may react faster in another way. Against measurements on small molecules, ωB97M-V missed three of our five marks. Its reaction enthalpies are off by 7 kJ/mol on average (8%) in 27 cases with no transition metal, which passed, and by 20 (24%) in 14 with one, which missed. Its 16 rates of abstraction are off threefold on average, which passed. Its 12 other rates are off twentyfold, and their changes between like cases by 106%, which missed. The worst are its only two of transition metals: Ti(NMe2)4 with NH3 is ten million times too slow, for no known reason, and Fe(CO)4 with H2, which changes spin, 20,000 times too fast. Its 20 activation energies are off by 7 kJ/mol (42%), which missed. In that order CCSD(T), which lacks that Ti case, is off by 6%, 16%, elevenfold, eightfold and 21%. Four more cases have no calculated rate. Nearly all the rates are of silanes and germanes, and none is of Mo, W, Ru, Rh or Ir, nor of an exchange between centres, a silylation, an addition to an oxo or a transfer of O."], "members": [{"member": "Al(CH3)2Cl + Br → Al(CH2)(CH3)Cl + HBr", "note": "Its own record has doubts.", "ωB97M-V": 55.7, "PW6B95-D3(BJ)": 50.7, "PBE0-D3(BJ)": 44.8, "r²SCAN-D4": 31.9}, {"member": "Al(CH3)2Cl + CF3 → Al(CH2)(CH3)Cl + CHF3", "ωB97M-V": -31.2, "PW6B95-D3(BJ)": -23.3, "PBE0-D3(BJ)": -22.8, "r²SCAN-D4": -23.6}, {"member": "Al(CH3)2Cl + CH3 → Al(CH2)(CH3)Cl + CH4", "ωB97M-V": -24.9, "PW6B95-D3(BJ)": -26.9, "PBE0-D3(BJ)": -24.0, "r²SCAN-D4": -23.0}, {"member": "Al(CH3)2Cl + Cl → Al(CH2)(CH3)Cl + HCl", "note": "Its own record has doubts.", "ωB97M-V": -17.3, "PW6B95-D3(BJ)": -16.5, "PBE0-D3(BJ)": -20.5, "r²SCAN-D4": -31.2}, {"member": "Al(CH3)2Cl + F → Al(CH2)(CH3)Cl + HF", "note": "Its own record has doubts.", "ωB97M-V": -146.7, "PW6B95-D3(BJ)": -146.2, "PBE0-D3(BJ)": -146.6, "r²SCAN-D4": -158.4}, {"member": "Al(CH3)2Cl + H → Al(CH2)(CH3)Cl + H2", "ωB97M-V": -17.3, "PW6B95-D3(BJ)": -18.7, "PBE0-D3(BJ)": -12.9, "r²SCAN-D4": -31.8}, {"member": "Al(CH3)2Cl + NH2 → Al(CH2)(CH3)Cl + NH3", "note": "Its own record has doubts.", "ωB97M-V": -33.2, "PW6B95-D3(BJ)": -32.0, "PBE0-D3(BJ)": -32.5, "r²SCAN-D4": -33.2}, {"member": "Al(CH3)2Cl + O → Al(CH2)(CH3)Cl + OH (O as a triplet)", "note": "Its own record has doubts.", "ωB97M-V": -15.9, "PW6B95-D3(BJ)": -13.7, "PBE0-D3(BJ)": -20.4, "r²SCAN-D4": -38.0}, {"member": "Al(CH3)2Cl + OH → Al(CH2)(CH3)Cl + H2O", "note": "Its own record has doubts.", "ωB97M-V": -75.7, "PW6B95-D3(BJ)": -74.1, "PBE0-D3(BJ)": -75.7, "r²SCAN-D4": -81.5}], "agreement": {"margin": 4.0, "all methods": {"on_each_member's_sign": {"agree": 9, "disagree": 0}, "on_each_pair's_order": {"agree": 22, "disagree": 8, "too_close_to_tell": 6}}, "PW6B95-D3(BJ) against ωB97M-V": {"on_each_member's_sign": {"agree": 9, "disagree": 0}, "on_each_pair's_order": {"agree": 31, "disagree": 0, "too_close_to_tell": 5}, "mean_difference": 0.644, "mean_absolute_difference_as_percent_of_the_mean_size": 5.4, "mean_absolute_difference_in_changes_between_members_as_percent_of_their_mean_size": 6.9}, "PBE0-D3(BJ) against ωB97M-V": {"on_each_member's_sign": {"agree": 9, "disagree": 0}, "on_each_pair's_order": {"agree": 27, "disagree": 0, "too_close_to_tell": 9}, "mean_difference": -0.456, "mean_absolute_difference_as_percent_of_the_mean_size": 7.9, "mean_absolute_difference_in_changes_between_members_as_percent_of_their_mean_size": 10.9}, "r²SCAN-D4 against ωB97M-V": {"on_each_member's_sign": {"agree": 9, "disagree": 0}, "on_each_pair's_order": {"agree": 22, "disagree": 7, "too_close_to_tell": 7}, "mean_difference": -9.14, "mean_absolute_difference_as_percent_of_the_mean_size": 24.2, "mean_absolute_difference_in_changes_between_members_as_percent_of_their_mean_size": 22.7}}}, {"quantity": "the enthalpy of the fastest path's highest saddle over the free reactants at 298 K, in kJ/mol", "methods_and_checks": ["Single points in def2-TZVPD in PySCF, on ωB97X-D3(BJ) structures (or in a few cases ωB97X-V's) that the learned potential OrbMol-v2 proposed, with harmonic thermal terms. Each is one reaction of free molecules in the gas, which was listed by rule, and the pair may react faster in another way. Against measurements on small molecules, ωB97M-V missed three of our five marks. Its reaction enthalpies are off by 7 kJ/mol on average (8%) in 27 cases with no transition metal, which passed, and by 20 (24%) in 14 with one, which missed. Its 16 rates of abstraction are off threefold on average, which passed. Its 12 other rates are off twentyfold, and their changes between like cases by 106%, which missed. The worst are its only two of transition metals: Ti(NMe2)4 with NH3 is ten million times too slow, for no known reason, and Fe(CO)4 with H2, which changes spin, 20,000 times too fast. Its 20 activation energies are off by 7 kJ/mol (42%), which missed. In that order CCSD(T), which lacks that Ti case, is off by 6%, 16%, elevenfold, eightfold and 21%. Four more cases have no calculated rate. Nearly all the rates are of silanes and germanes, and none is of Mo, W, Ru, Rh or Ir, nor of an exchange between centres, a silylation, an addition to an oxo or a transfer of O."], "members": [{"member": "Al(CH3)2Cl + Br → Al(CH2)(CH3)Cl + HBr", "note": "Its own record has doubts.", "ωB97M-V": 38.6, "PW6B95-D3(BJ)": 29.4, "PBE0-D3(BJ)": 19.1, "r²SCAN-D4": 5.9}, {"member": "Al(CH3)2Cl + CF3 → Al(CH2)(CH3)Cl + CHF3", "ωB97M-V": 30.3, "PW6B95-D3(BJ)": 29.9, "PBE0-D3(BJ)": 26.2, "r²SCAN-D4": 18.0}, {"member": "Al(CH3)2Cl + CH3 → Al(CH2)(CH3)Cl + CH4", "ωB97M-V": 46.8, "PW6B95-D3(BJ)": 35.8, "PBE0-D3(BJ)": 30.9, "r²SCAN-D4": 30.9}, {"member": "Al(CH3)2Cl + Cl → Al(CH2)(CH3)Cl + HCl", "note": "Its own record has doubts.", "ωB97M-V": -32.8, "PW6B95-D3(BJ)": -37.5, "PBE0-D3(BJ)": -48.4, "r²SCAN-D4": -62.9}, {"member": "Al(CH3)2Cl + F → Al(CH2)(CH3)Cl + HF", "note": "Its own record has doubts.", "ωB97M-V": -180.4, "PW6B95-D3(BJ)": -181.1, "PBE0-D3(BJ)": -185.7, "r²SCAN-D4": -207.7}, {"member": "Al(CH3)2Cl + H → Al(CH2)(CH3)Cl + H2", "ωB97M-V": 32.1, "PW6B95-D3(BJ)": 22.9, "PBE0-D3(BJ)": 19.2, "r²SCAN-D4": 2.8}, {"member": "Al(CH3)2Cl + NH2 → Al(CH2)(CH3)Cl + NH3", "note": "Its own record has doubts.", "ωB97M-V": -33.4, "PW6B95-D3(BJ)": -39.1, "PBE0-D3(BJ)": -49.0, "r²SCAN-D4": -59.4}, {"member": "Al(CH3)2Cl + O → Al(CH2)(CH3)Cl + OH (O as a triplet)", "note": "Its own record has doubts.", "ωB97M-V": -100.8, "PW6B95-D3(BJ)": -108.4, "PBE0-D3(BJ)": -115.0, "r²SCAN-D4": -150.1}, {"member": "Al(CH3)2Cl + OH → Al(CH2)(CH3)Cl + H2O", "note": "Its own record has doubts.", "ωB97M-V": -103.0, "PW6B95-D3(BJ)": -104.9, "PBE0-D3(BJ)": -113.9, "r²SCAN-D4": -131.2}], "agreement": {"margin": 4.0, "all methods": {"on_each_member's_sign": {"agree": 8, "disagree": 0, "too_close_to_tell": 1}, "on_each_pair's_order": {"agree": 31, "disagree": 1, "too_close_to_tell": 4}}, "PW6B95-D3(BJ) against ωB97M-V": {"on_each_member's_sign": {"agree": 9, "disagree": 0}, "on_each_pair's_order": {"agree": 32, "disagree": 0, "too_close_to_tell": 4}, "mean_difference": -5.6, "mean_absolute_difference_as_percent_of_the_mean_size": 8.4, "mean_absolute_difference_in_changes_between_members_as_percent_of_their_mean_size": 5.1}, "PBE0-D3(BJ) against ωB97M-V": {"on_each_member's_sign": {"agree": 9, "disagree": 0}, "on_each_pair's_order": {"agree": 31, "disagree": 1, "too_close_to_tell": 4}, "mean_difference": -12.7, "mean_absolute_difference_as_percent_of_the_mean_size": 19.1, "mean_absolute_difference_in_changes_between_members_as_percent_of_their_mean_size": 6.3}, "r²SCAN-D4 against ωB97M-V": {"on_each_member's_sign": {"agree": 8, "disagree": 0, "too_close_to_tell": 1}, "on_each_pair's_order": {"agree": 31, "disagree": 1, "too_close_to_tell": 4}, "mean_difference": -27.9, "mean_absolute_difference_as_percent_of_the_mean_size": 42.0, "mean_absolute_difference_in_changes_between_members_as_percent_of_their_mean_size": 12.5}}}]}